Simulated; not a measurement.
{"series": "Adsorption of the carboxylic acids, RCOOH, on fluorinated monoclinic HfO₂(-111), with 18.3 F per nm²", "what_changes": "the group R", "about": "These values are gathered from the members' own records, and the series may have further members that aren't given here. A pair of members is compared in the methods that have both. The methods disagree on it if two put it in opposite orders, each by more than any stated margin, and it's otherwise too close to tell if one is within that margin. Signs are counted likewise. A percentage is null where the mean size is within the margin. Agreement between methods doesn't show that they're right.", "quantities": [{"quantity": "adsorption energy, in eV", "methods_and_checks": ["Plane-wave PAW DFT, with one adsorbate in a periodic slab's cell. A learned potential proposed the poses, r²SCAN+rVV10 relaxed the best, and the other functionals took its lowest structure, which they relaxed again on metals and left as it was elsewhere, so another form may be lower in them. Each value is for the lowest structure found in which the adsorbate stays whole, counted from the clean slab and the free adsorbate, and is negative for binding. A member that reacted in every start, or in effect in its lowest structure, is missing. Reactions weren't searched for and no barrier was calculated, so a member with no remark on a lower product may be only metastable too. Members can also differ in their cell, as each one's coverage shows, and unlike surfaces in their slab's thickness and in how fully they're ended."], "members": [{"member": "HCOOH", "note": "0.8 per nm²; O bonded to the surface's Hf at 2.20 Å, hydrogen-bonded, with 1 Hf–F bond of the slab opened; counted from a metastable form of the clean slab; its class is unchecked against measurements", "r²SCAN+rVV10": -1.29, "rev-vdW-DF2": -1.04, "RPBE-D3": -0.73, "HSE06-D3": -1.26, "ωB97M-V": -1.28}, {"member": "AcOH", "note": "0.8 per nm²; O bonded to the surface's Hf at 2.16 Å, hydrogen-bonded, with 1 Hf–F bond of the slab opened; counted from a metastable form of the clean slab; its class is unchecked against measurements", "r²SCAN+rVV10": -1.51, "rev-vdW-DF2": -1.26, "RPBE-D3": -0.94, "HSE06-D3": -1.5, "ωB97M-V": -1.51}, {"member": "EtCOOH", "note": "0.8 per nm²; O bonded to the surface's Hf at 2.17 Å, hydrogen-bonded, with 1 Hf–F bond of the slab opened; counted from a metastable form of the clean slab; its class is unchecked against measurements", "r²SCAN+rVV10": -1.56, "rev-vdW-DF2": -1.27, "RPBE-D3": -0.97, "HSE06-D3": -1.54, "ωB97M-V": -1.56}, {"member": "CF3COOH", "note": "0.8 per nm²; O bonded to the surface's Hf at 2.24 Å, hydrogen-bonded, with 1 Hf–F bond of the slab opened; counted from a metastable form of the clean slab; its class is unchecked against measurements", "r²SCAN+rVV10": -1.24, "rev-vdW-DF2": -0.97, "RPBE-D3": -0.65, "HSE06-D3": -1.17, "ωB97M-V": -1.21}], "agreement": {"margin": 0.05, "all methods": {"on_each_member's_sign": {"agree": 4, "disagree": 0}, "on_each_pair's_order": {"agree": 4, "disagree": 0, "too_close_to_tell": 2}}, "rev-vdW-DF2 against r²SCAN+rVV10": {"on_each_member's_sign": {"agree": 4, "disagree": 0}, "on_each_pair's_order": {"agree": 4, "disagree": 0, "too_close_to_tell": 2}, "mean_difference": 0.265, "mean_absolute_difference_as_percent_of_the_mean_size": 18.9, "mean_absolute_difference_in_changes_between_members_as_percent_of_their_mean_size": 11.9}, "RPBE-D3 against r²SCAN+rVV10": {"on_each_member's_sign": {"agree": 4, "disagree": 0}, "on_each_pair's_order": {"agree": 4, "disagree": 0, "too_close_to_tell": 2}, "mean_difference": 0.578, "mean_absolute_difference_as_percent_of_the_mean_size": 41.2, "mean_absolute_difference_in_changes_between_members_as_percent_of_their_mean_size": 9.3}, "HSE06-D3 against r²SCAN+rVV10": {"on_each_member's_sign": {"agree": 4, "disagree": 0}, "on_each_pair's_order": {"agree": 4, "disagree": 0, "too_close_to_tell": 2}, "mean_difference": 0.0325, "mean_absolute_difference_as_percent_of_the_mean_size": 2.3, "mean_absolute_difference_in_changes_between_members_as_percent_of_their_mean_size": 16.1}, "ωB97M-V against r²SCAN+rVV10": {"on_each_member's_sign": {"agree": 4, "disagree": 0}, "on_each_pair's_order": {"agree": 4, "disagree": 0, "too_close_to_tell": 2}, "mean_difference": 0.01, "mean_absolute_difference_as_percent_of_the_mean_size": 0.7, "mean_absolute_difference_in_changes_between_members_as_percent_of_their_mean_size": 8.5}}}]}